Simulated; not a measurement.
{"series": "Pairs of Mg on a site of Si with a defect between the sites in β-Si3N4, at the charge -1", "what_changes": "the partner", "about": "These values are gathered from the members' own records, and the series may have further members that aren't given here. A pair of members is compared in the methods that have both. The methods disagree on it if two put it in opposite orders, each by more than any stated margin, and it's otherwise too close to tell if one is within that margin. Signs are counted likewise. A percentage is null where the mean size is within the margin. Agreement between methods doesn't show that they're right.", "quantities": [{"quantity": "the relaxation volume with the Fermi level tied to the valence band's edge, in Å³", "methods_and_checks": ["Plane-wave PAW DFT, from supercells' stresses, with each method on its own lattice. Against measurements, and as a share of their mean size, HSE06 missed the volumes of 12 dopants in Si, Ge, GaAs and diamond by 20% on average, the pressure shifts of 16 levels in Si, Ge, GaAs and InP by 19%, and the traceless dipoles of 6 defects in Si and diamond by 26%, with every clear sign right. Most of those levels' shifts are largely the band's own. No other host was checked, and so no oxide or nitride."], "members": [{"member": "an interstitial H", "HSE06": 10.9, "DD-r²SCAN": 10.6, "r²SCAN": 10.9}, {"member": "an interstitial O", "HSE06": 12.3, "DD-r²SCAN": 11.9, "r²SCAN": 12.0}], "agreement": {"margin": 0.7, "all methods": {"on_each_member's_sign": {"agree": 2, "disagree": 0}, "on_each_pair's_order": {"agree": 1, "disagree": 0}}, "DD-r²SCAN against HSE06": {"on_each_member's_sign": {"agree": 2, "disagree": 0}, "on_each_pair's_order": {"agree": 1, "disagree": 0}, "mean_difference": -0.35, "mean_absolute_difference_as_percent_of_the_mean_size": 3.0, "mean_absolute_difference_in_changes_between_members_as_percent_of_their_mean_size": 7.1}, "r²SCAN against HSE06": {"on_each_member's_sign": {"agree": 2, "disagree": 0}, "on_each_pair's_order": {"agree": 1, "disagree": 0}, "mean_difference": -0.15, "mean_absolute_difference_as_percent_of_the_mean_size": 1.3, "mean_absolute_difference_in_changes_between_members_as_percent_of_their_mean_size": 21.4}}}]}